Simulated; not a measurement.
{"formula": "Ba12Cu6Al", "space_group": "Im-3", "property": "Bader charges", "method": {"name": "r²SCAN, with Bader's analysis of the density", "program": "our DFT code", "known_error": "In our tests on over 100 crystals, our DFT code's and VASP's mean charges of an element differed by 0.01 e in the median, and by about 0.3 e at most, in perchlorates, where our DFT code's match a calculation with all the electrons."}, "notes": ["A Bader charge is not an oxidation state: in a salt it's usually smaller, and in an alloy it also counts how the atoms share the space.", "Our own script averages the atoms' charges, and gives any maximum of the density on a bond between two like atoms of a non-metal or metalloid to those atoms."], "caution": "Some of these results are doubtful; see the notes after them.", "values": {"mean_charges_e": null}, "structure": {"cell": {"a": 11.453}, "sites": [["Ba", "24g", 0, 0.182, 0.3027], ["Cu", "12e", 0.1061, 0, 0.5], ["Al", "2a", 0, 0, 0]], "relaxed_in": "r²SCAN", "starting_structure": "a guess, made by putting other elements into a known structure and scaling its cell"}, "ground_state": {"method": "r²SCAN", "program": "our DFT code", "energy_above_hull_meV_per_atom": 70, "magnetic_order": "ferromagnetic"}, "notes_on_the_results": {"notes": ["A run for this analysis departs from the ground state's: a moment differs by 1.31 μB. So one of the two isn't converged, or they are in different states. For that reason its figures, which follow, don't count as the crystal's values.", "Bader charges, in e, as each element's mean: Ba +0.84, Cu −1.18 and Al −2.13.", "The density has maxima away from the nuclei, whose 0.80 electrons per formula unit belong to no atom.", "The atoms' regions have mean volumes, in Å³, of: Ba 38.3, Cu 34.3 and Al 67.2. They leave out 2% of the cell, where the density is under 0.001 electrons per bohr³ or belongs to no atom.", "The remaining notes are on the crystal's structure and ground state.", "DFT often gives a metal weak moments that the real one lacks, so this one's may not be real."]}, "run_times": {"this_property": ["Our DFT code, r²SCAN single point with Bader charges (19 atoms, 5×5×5 k-mesh, spin-polarised): 61 s on 16 vCPUs (AMD EPYC)."]}}